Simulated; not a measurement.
{"formula": "Cu11As3", "space_group": "Amm2", "property": "orbital make-up of the electronic states", "method": {"name": "r²SCAN, with Löwdin's projections of the states", "program": "our DFT code", "known_error": "In our tests on 61 crystals, our DFT code and VASP agreed within 0.05 eV on a centre and 1 point on a share nine times in ten, but another choice of orbitals often changes a share by 10 to 60% of itself, and typically moves a centre by 0.1 eV, or by 0.3 for an early metal's d and 0.7 for a metal's p."}, "notes": ["Our DFT code projects the states on free atoms' orbitals, made orthogonal by Löwdin's method, and our own script averages over energy, so counts and shares are approximate.", "A shell's centre is the mean energy of the middle 80% of its filled states, over all its element's atoms, and its marks are the means around their 10% and 90% points. Its count includes its share of the bonds, so a formally empty shell has one too.", "Energies are from the Fermi level, and states are counted down to −12 eV, or −17 for As 4s and As 4p. A shell may have gaps between its marks, so its centre is a mean and needn't be a level. Weight in a distant band can pull a mark far out, and the centre too.", "Densities of states are of both spins, and are converged to about 5%, except beside narrow peaks and in dips. Those at the Fermi level are averaged over about 0.1 eV, so beside a steep edge they take in its tail.", "The rest of the states lies in shells that aren't named, such as most elements' outer s, or in no orbital, as between the atoms. Most metals' empty p shells aren't projected on, so their neighbours' counts and shares take in part of that weight."], "structure": {"cell": {"a": 4.191, "b": 18.333, "c": 4.586}, "sites": [["Cu", "2a", 0, 0, 0], ["Cu", "4d", 0, 0.0715, 0.4873], ["Cu", "4d", 0, 0.2146, 0.4927], ["Cu", "4e", 0.5, 0.0724, 0.1793], ["Cu", "4e", 0.5, 0.1472, 0.6627], ["Cu", "4e", 0.5, 0.2144, 0.1647], ["As", "2b", 0.5, 0, 0.6578], ["As", "4d", 0, 0.1441, -0.0004]], "relaxed_in": "r²SCAN", "starting_structure": "a guess, made by putting other elements into another crystal's structure, and relaxing or resizing it with learned potentials"}, "values": {"filled_shells": {"Cu 3d": {"electrons_per_atom": 9.8, "centre_eV": -3.28, "lower_mark_eV": -4.7, "upper_mark_eV": -2.1}, "As 4s": {"electrons_per_atom": 1.8, "centre_eV": -11.71, "lower_mark_eV": -13.4, "upper_mark_eV": -3.0}, "As 4p": {"electrons_per_atom": 4.1, "centre_eV": -4.8, "lower_mark_eV": -7.6, "upper_mark_eV": -0.9}}, "states_at_the_fermi_level_per_eV_per_atom": 0.19, "mean_states_per_eV_per_atom_in_ranges_from_the_fermi_level": {"−1.5 to 0 eV": 0.36, "−0.3 to 0 eV": 0.24, "0 to 0.3 eV": 0.2, "0 to 1.5 eV": 0.23}, "shares_at_the_fermi_level_percent": {"As 4p": 32, "Cu 3d": 29, "As 4s": 4, "the rest": 35}, "states_at_the_fermi_level_per_eV_per_atom_of_its_element": {"Cu 3d": 0.07, "As 4s": 0.035, "As 4p": 0.29}}, "ground_state": {"method": "r²SCAN", "program": "our DFT code", "energy_above_hull_meV_per_atom": 50, "magnetic_order": "none"}, "notes_on_the_results": {"notes": ["Within 1.5 eV of the Fermi level the density of states, per eV and atom and averaged over about 0.1 eV, is highest (0.53) at the lower end of that range. Within 1.5 eV of the Fermi level it is lowest (0.19) at +0.05 eV."]}, "run_times": {"this_property": ["Our DFT code, r²SCAN single point with density of states (14 atoms, 576 k-points, 3,600-point k-mesh for the density of states): 2.1 min on 16 vCPUs (AMD EPYC)."]}}